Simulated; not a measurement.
{"property": "nucleation of a metal on a surface: a small cluster, flat against heaped", "metal": "Ti", "atoms": 6, "substrate": "Ir(111)", "series": ["Ti clusters on Ir(111), by the number of atoms", "Clusters of 6 atoms on Ir(111), by the metal", "Clusters of 6 Ti atoms, by the substrate"], "slab": "The slab was cut from the bulk crystal, and its lowest 32 atoms are held. Its cell has 64 atoms.", "method": "Plane-wave PAW DFT, with a dipole correction, a 3×3 k-mesh and 0.15 eV of Gaussian smearing, from which the energies are extrapolated to none. r²SCAN+rVV10 (cutoff 570 eV) chose the structures. RPBE (420 eV) and PBEsol (420 eV) relaxed those again wherever they give a value, with no wider search. Each of these has its own lattice constant. In the DFT code each final energy had a search for lower electronic states with collinear spins, which doesn't try every magnetic order. There is no spin–orbit, zero-point or thermal term, and no vibrations were calculated. The free atom is in each method's lowest state, which needn't be the real atom's.", "search": "The learned potentials PET-MAD-S v1.6.0 and PET-OMat-S v1.0.0 (with D3) relaxed 200 random, grown and altered starts, and any that split or came within 4.3 Å of its periodic image was dropped. r²SCAN+rVV10 at 450 eV on a 2×2 k-mesh shifted off Γ began to relax 15 of their low structures, and went on with 8, of which 3 had the full settings. A potential also chose some of the relaxations' steps, but every structure here ends on DFT's own forces (at most 0.06 eV/Å, or 0.08 in the other relaxed methods).", "definitions": "A cluster is heaped if an atom sits on top of others, or stands over 1.2 Å above one and clearly further from the slab, so an upright one counts. Any other is called flat, and can be tilted, puckered or even three-dimensional. Either may be a saddle. One under which a bond of the slab has parted counts apart, as reacted. Reactions, alloying and defects weren't searched for. But for their difference, the energies are of the lower of flat and heaped, and a positive binding is a gain.", "known_errors": "This method missed our own marks against measurements. In r²SCAN+rVV10, dimers' binding on metals had a median error of 47% (0.09 eV; always guessing the measured median gives 34%), too strong in 6 of 14, with the right sign in 10 of 11 changes over 0.1 eV. Lone atoms' binding, nearly all on metals, had a median error of 26% (0.53 eV; always guessing the measured median gives 15%), too strong in 21 of 26, with the right sign in 48 of 62 changes over 0.1 eV. Whether the flat cluster of six is the lower gave the observed wetting in 50 of 59 pairs, and wrongly said 'wets' in 9 and 'does not wet' in 0, while guessing that metals alone are wetted gets 50. No nitride, silica or passivated face was among these. A search of twice the effort from another seed, on 25 random pairs of this sort, ended over 0.1 eV lower for 8 of 129 structures and as much higher for 1 (by at most 1.2 eV, or 11% of that one's binding against free atoms). It found 6 forms that the first hadn't, and missed 3. With a denser mesh (and a metal one layer thicker) or a wider sheet, the binding per atom of 12 clusters of four against free atoms moved by at most 0.09 eV (2%). Heaped less flat moved by at most 0.11 eV (10% of its mean size), but for one case whose new search missed the lowest heap, by 2.0 eV.", "doubts": ["Some of these results are doubtful; see the notes after them."], "energies_eV": {"heaped less flat, for the whole cluster (positive if flat is lower)": {"r²SCAN+rVV10": 2.19, "RPBE": 1.94, "PBEsol": 2.27}, "binding per atom, against lone adatoms": {"r²SCAN+rVV10": -0.54, "RPBE": -0.5, "PBEsol": -0.52}, "binding of the last atom, against a lone adatom": {"r²SCAN+rVV10": -0.81, "RPBE": -0.64, "PBEsol": -0.57}, "energy per atom over the bulk metal": {"r²SCAN+rVV10": -1.02, "RPBE": -0.78, "PBEsol": -0.84}, "binding per atom, against free atoms": {"r²SCAN+rVV10": 5.89, "RPBE": 5.59, "PBEsol": 6.66}, "binding against two clusters, of 4 and 2 atoms": {"r²SCAN+rVV10": -1.13, "RPBE": -1.09, "PBEsol": -1.07}, "binding against two clusters, of 3 and 3 atoms": {"r²SCAN+rVV10": -1.35, "RPBE": -1.31, "PBEsol": -1.26}}, "agreement_on_the_sign": {"heaped less flat, for the whole cluster (positive if flat is lower)": "all 3 methods agree", "binding per atom, against lone adatoms": "all 3 methods agree"}, "structures_in_r²SCAN+rVV10": {"surface_cell_ang": [[10.84, 0.0], [5.42, 9.39]], "flat": {"shape": "planar", "raised_atoms": 0, "distances_between_neighbours_ang": [2.93, 2.94, 2.95, 3.01, 3.11, 3.12, 3.18, 3.24, 3.3], "each_atom's_nearest_in_the_slab_ang": ["Ir 2.33, Ir 2.43, Ir 2.59", "Ir 2.43, Ir 2.59, Ir 2.59", "Ir 2.33, Ir 2.40, Ir 2.51", "Ir 2.30, Ir 2.33", "Ir 2.33, Ir 2.39", "Ir 2.35, Ir 2.47, Ir 2.47"], "heights_over_the_clean_slab's_highest_atom_but_H_ang": [1.95, 2.15, 1.91, 1.88, 1.97, 1.93], "largest_move_of_a_slab_atom_but_H_ang": 0.2, "bader_charge_e": 6.15, "atoms'_Hirshfeld_moments_muB": [0.3, 0.7, 0.1, 0.3, 0.3, 0.3], "moment_of_the_cell_muB": 1.7, "work_function_eV": 3.1, "binding_within_the_cluster_lifted_off_and_frozen_eV": 8.41, "binding_of_that_frozen_cluster_to_the_slab_eV": 26.93, "distance_to_its_periodic_image_ang": 4.6, "atoms_from_its_middle_ang": ["Ti 1.35 -2.28 -0.02", "Ti -0.18 0.21 0.19", "Ti -3.10 0.59 -0.05", "Ti 1.09 3.24 -0.09", "Ti -1.89 -2.27 0.00", "Ti 2.74 0.52 -0.03"], "nearest_slab_atoms_ang": ["Ir -0.27 3.59 -1.91", "Ir -4.32 1.22 -1.93", "Ir 1.18 -3.61 -1.92", "Ir -1.54 -3.58 -1.89", "Ir 2.58 3.55 -1.86", "Ir 3.94 1.20 -1.93", "Ir -2.97 -1.18 -1.82", "Ir -1.54 1.21 -1.78", "Ir 2.57 -1.19 -1.81", "Ir -0.19 -1.21 -1.79", "Ir 1.15 1.21 -1.80", "Ir 1.16 5.87 -1.89"]}, "heaped": {"shape": "three-dimensional", "raised_atoms": 1, "distances_between_neighbours_ang": [2.56, 2.81, 2.81, 2.94, 3.0, 3.0, 3.08, 3.08, 3.12, 3.13], "each_atom's_nearest_in_the_slab_ang": ["Ir 2.45, Ir 2.49, Ir 2.49", "Ir 4.22", "Ir 2.45, Ir 2.47, Ir 2.50", "Ir 2.33, Ir 2.34, Ir 2.66", "Ir 2.33, Ir 2.34, Ir 2.65", "Ir 2.45, Ir 2.47, Ir 2.50"], "heights_over_the_clean_slab's_highest_atom_but_H_ang": [1.98, 4.09, 1.99, 1.92, 1.92, 1.99], "largest_move_of_a_slab_atom_but_H_ang": 0.16, "bader_charge_e": 5.07, "atoms'_Hirshfeld_moments_muB": [0.2, 2.1, 0.4, -0.1, -0.1, 0.4], "moment_of_the_cell_muB": 3.0, "work_function_eV": 3.07, "binding_within_the_cluster_lifted_off_and_frozen_eV": 10.02, "binding_of_that_frozen_cluster_to_the_slab_eV": 23.14, "distance_to_its_periodic_image_ang": 4.7, "atoms_from_its_middle_ang": ["Ti 0.95 0.55 -0.34", "Ti -0.31 -0.18 1.77", "Ti -0.58 -2.03 -0.32", "Ti -0.54 3.24 -0.40", "Ti 2.54 -2.09 -0.40", "Ti -2.05 0.51 -0.32"], "nearest_slab_atoms_ang": ["Ir 3.59 -1.06 -2.20", "Ir 0.88 3.64 -2.20", "Ir 2.15 -3.52 -2.20", "Ir -1.97 3.62 -2.20", "Ir 2.22 1.28 -2.29", "Ir -3.34 1.27 -2.27", "Ir -0.58 -3.53 -2.27", "Ir -1.95 -1.13 -2.16", "Ir -0.56 1.28 -2.18", "Ir 0.83 -1.13 -2.18", "Ir 4.88 -3.45 -2.24"]}}, "lone_adatom": {"binding_against_the_free_atom_eV": {"r²SCAN+rVV10": 6.43, "RPBE": 6.09, "PBEsol": 7.18}, "in_r²SCAN+rVV10": {"each_atom's_nearest_in_the_slab_ang": ["Ir 2.37, Ir 2.37, Ir 2.37"], "heights_over_the_clean_slab's_highest_atom_but_H_ang": [1.79], "largest_move_of_a_slab_atom_but_H_ang": 0.12, "bader_charge_e": 1.34, "atoms'_Hirshfeld_moments_muB": [0.0], "moment_of_the_cell_muB": 0.0, "work_function_eV": 4.39}}, "free_atom's_unpaired_electrons": {"r²SCAN+rVV10": 4.0, "RPBE": 3.7, "PBEsol": 4.0}, "bulk_metal_cohesive_energy_eV": {"r²SCAN+rVV10": 4.88, "RPBE": 4.81, "PBEsol": 5.82}, "clean_slab_in_r²SCAN+rVV10": {"work_function_eV": 5.57}, "other_runs": "Those of the lone adatom, the clean slab and the other references are in this pair's record of two atoms, and each smaller cluster's in its own.", "notes_on_the_results": {"doubts": ["With 6 Ti a learned potential gave a lower structure that came too near its periodic image, such as an endless chain, so a larger cell may hold a lower and longer shape."]}, "run_times": ["search for a cluster's structures on the learned potential PET-MAD-S v1.6.0 (70 atoms): 772 s on 8 vCPUs (AMD EPYC).", "search for a cluster's structures on the learned potential PET-OMat-S v1.0.0 (70 atoms): 407 s on 8 vCPUs (Intel Xeon).", "r²SCAN+rVV10 points of a first look at a cluster (first steps chosen on PET-MAD-S v1.6.0, corrected to them), in the DFT code, 7 runs (70 atoms): 335 to 722 s each on 8 vCPUs (AMD EPYC, AMD EPYC 9755).", "r²SCAN+rVV10 points of a first look at a cluster (first steps chosen on PET-OMat-S v1.0.0, corrected to them), in the DFT code, 8 runs (70 atoms): 241 to 854 s each on 8 vCPUs (AMD EPYC, AMD EPYC 9755, Intel Xeon).", "r²SCAN+rVV10 points that relax a cluster (first steps chosen on PET-MAD-S v1.6.0, corrected to them), in the DFT code, 3 runs (70 atoms): 789 to 1,031 s each on 8 vCPUs (AMD EPYC 9755).", "r²SCAN+rVV10 points that relax a cluster (first steps chosen on PET-OMat-S v1.0.0, corrected to them), in the DFT code, 2 runs (70 atoms): 1,266 to 3,010 s each on 8 vCPUs (AMD EPYC 9755, Intel Xeon).", "r²SCAN+rVV10 points that relax a cluster, with the search for lower states (first steps chosen on PET-MAD-S v1.6.0, corrected to them), in the DFT code, 2 runs (70 atoms): 1,698 to 2,516 s each on 16 vCPUs (AMD EPYC, Intel Xeon).", "r²SCAN+rVV10 points that relax a cluster, with the search for lower states (first steps chosen on PET-OMat-S v1.0.0, corrected to them), in the DFT code (70 atoms): 1,588 s on 16 vCPUs (Intel Xeon 6975P-C).", "RPBE points that relax a cluster, with the search for lower states (first steps chosen on PET-MAD-S v1.6.0, corrected to them), in the DFT code (70 atoms): 3,423 s on 16 vCPUs (AMD EPYC).", "PBEsol points that relax a cluster, with the search for lower states (first steps chosen on PET-MAD-S v1.6.0, corrected to them), in the DFT code (70 atoms): 596 s on 16 vCPUs (AMD EPYC).", "r²SCAN+rVV10 single points of a cluster lifted off its slab, with the search for lower states, in the DFT code, 2 runs (6 atoms): 2,258 to 2,893 s each on 8 vCPUs (AMD EPYC 9755, Intel Xeon).", "RPBE points that relax a cluster, with the search for lower states (first steps chosen on PET-OMat-S v1.0.0, corrected to them), in the DFT code (70 atoms): 1,752 s on 16 vCPUs (AMD EPYC).", "PBEsol points that relax a cluster, with the search for lower states (first steps chosen on PET-OMat-S v1.0.0, corrected to them), in the DFT code (70 atoms): 1,104 s on 16 vCPUs (Intel Xeon)."]}